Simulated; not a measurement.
{"series": "Wet etching by OH⁻, with 4 further water molecules: Si–NHSiH₃, with NH₂ or OH on the centre", "what_changes": "the number of OH groups on the centre", "about": "These values are gathered from the members' own records, and the series may have further members that aren't given here. A pair of members is compared in the methods that have both. The methods disagree on it if two put it in opposite orders, each by more than any stated margin, and it's otherwise too close to tell if one is within that margin. Signs are counted likewise. A percentage is null where the mean size is within the margin. Agreement between methods doesn't show that they're right.", "quantities": [{"quantity": "the free-energy barrier at 25 °C, in kJ/mol, as the largest rise from the separate reactants, their complex or an intermediate", "methods_and_checks": ["Each cluster is a free molecule, whose name gives the bond that breaks after a dash, or as atoms 1 and 2 of its SMILES, and one step's rate isn't a film's etch rate. The functionals' values are def2-TZVPD single points by PySCF 2.15.1, in SMD water unless another continuum is named, on B3LYP-D4's structures, which a learned potential proposed, and with B3LYP-D4's vibrations. Any CCSD(T) is Psi4 1.11's DLPNO, with MP2's correction to the basis limit and ωB97M-V's solvation. The separate reactants are the cluster alone, and the etchant with its waters, each at 1 mol/L but for water, which is pure. Every method's barrier is along the path whose top is the lowest found by ωB97M-V, though it may start from a minimum beside that path, and every method's highest free energy is on that same path, which needn't be the lowest by the other methods. These calculations missed their check against measurements. ωB97M-V's barriers are 13 kJ/mol (17%) off on average for molecules in water, and order 49 of 53 clearly different pairs rightly, but its differences are about as far off as the measured ones are large. Against films' etch rates it's 27 kJ/mol (30%) off for Si, Ge and their compounds, and 44 (54%) too low for metals' oxides. It orders only 24 of 35 clear pairs of films rightly, and wrongly makes nitride faster than silica in dilute HF, and Ge slower than Si in H₂O₂.", "Water's own path also runs in such a bath, so a barrier above water's doesn't mean that this etchant slows the step."], "members": [{"member": "Si(NH₂)₂(OH)–NHSiH₃", "note": "Associative.", "ωB97M-V": 57.0, "PBE0-D3(BJ)": 60.9, "r²SCAN-D4": 56.0, "LC-ωPBE-D3(BJ)": 60.3, "ωB97M-V in C-PCM": 60.4}, {"member": "Si(OH)₃–NHSiH₃", "note": "Associative.", "ωB97M-V": 61.5, "PBE0-D3(BJ)": 64.4, "r²SCAN-D4": 59.4, "LC-ωPBE-D3(BJ)": 61.5, "ωB97M-V in C-PCM": 61.0}], "agreement": {"margin": 4.0, "all methods": {"on_each_member's_sign": {"agree": 2, "disagree": 0}, "on_each_pair's_order": {"agree": 0, "disagree": 0, "too_close_to_tell": 1}}, "PBE0-D3(BJ) against ωB97M-V": {"on_each_member's_sign": {"agree": 2, "disagree": 0}, "on_each_pair's_order": {"agree": 0, "disagree": 0, "too_close_to_tell": 1}, "mean_difference": 3.4, "mean_absolute_difference_as_percent_of_the_mean_size": 5.7, "mean_absolute_difference_in_changes_between_members_as_percent_of_their_mean_size": 22.2}, "r²SCAN-D4 against ωB97M-V": {"on_each_member's_sign": {"agree": 2, "disagree": 0}, "on_each_pair's_order": {"agree": 0, "disagree": 0, "too_close_to_tell": 1}, "mean_difference": -1.55, "mean_absolute_difference_as_percent_of_the_mean_size": 2.6, "mean_absolute_difference_in_changes_between_members_as_percent_of_their_mean_size": 24.4}, "LC-ωPBE-D3(BJ) against ωB97M-V": {"on_each_member's_sign": {"agree": 2, "disagree": 0}, "on_each_pair's_order": {"agree": 0, "disagree": 0, "too_close_to_tell": 1}, "mean_difference": 1.65, "mean_absolute_difference_as_percent_of_the_mean_size": 2.8, "mean_absolute_difference_in_changes_between_members_as_percent_of_their_mean_size": 73.3}, "ωB97M-V in C-PCM against ωB97M-V": {"on_each_member's_sign": {"agree": 2, "disagree": 0}, "on_each_pair's_order": {"agree": 0, "disagree": 0, "too_close_to_tell": 1}, "mean_difference": 1.45, "mean_absolute_difference_as_percent_of_the_mean_size": 3.3, "mean_absolute_difference_in_changes_between_members_as_percent_of_their_mean_size": 86.7}}}, {"quantity": "the path's highest free energy above the separate reactants at 25 °C, in kJ/mol", "methods_and_checks": ["Each cluster is a free molecule, whose name gives the bond that breaks after a dash, or as atoms 1 and 2 of its SMILES, and one step's rate isn't a film's etch rate. The functionals' values are def2-TZVPD single points by PySCF 2.15.1, in SMD water unless another continuum is named, on B3LYP-D4's structures, which a learned potential proposed, and with B3LYP-D4's vibrations. Any CCSD(T) is Psi4 1.11's DLPNO, with MP2's correction to the basis limit and ωB97M-V's solvation. The separate reactants are the cluster alone, and the etchant with its waters, each at 1 mol/L but for water, which is pure. Every method's barrier is along the path whose top is the lowest found by ωB97M-V, though it may start from a minimum beside that path, and every method's highest free energy is on that same path, which needn't be the lowest by the other methods. These calculations missed their check against measurements. ωB97M-V's barriers are 13 kJ/mol (17%) off on average for molecules in water, and order 49 of 53 clearly different pairs rightly, but its differences are about as far off as the measured ones are large. Against films' etch rates it's 27 kJ/mol (30%) off for Si, Ge and their compounds, and 44 (54%) too low for metals' oxides. It orders only 24 of 35 clear pairs of films rightly, and wrongly makes nitride faster than silica in dilute HF, and Ge slower than Si in H₂O₂.", "Water's own path also runs in such a bath, so a barrier above water's doesn't mean that this etchant slows the step."], "members": [{"member": "Si(NH₂)₂(OH)–NHSiH₃", "ωB97M-V": 57.0, "PBE0-D3(BJ)": 53.8, "r²SCAN-D4": 51.5, "LC-ωPBE-D3(BJ)": 60.3, "ωB97M-V in C-PCM": 60.4}, {"member": "Si(OH)₃–NHSiH₃", "ωB97M-V": 49.3, "PBE0-D3(BJ)": 46.6, "r²SCAN-D4": 41.7, "LC-ωPBE-D3(BJ)": 51.7, "ωB97M-V in C-PCM": 44.0}], "agreement": {"margin": 4.0, "all methods": {"on_each_member's_sign": {"agree": 2, "disagree": 0}, "on_each_pair's_order": {"agree": 1, "disagree": 0}}, "PBE0-D3(BJ) against ωB97M-V": {"on_each_member's_sign": {"agree": 2, "disagree": 0}, "on_each_pair's_order": {"agree": 1, "disagree": 0}, "mean_difference": -2.95, "mean_absolute_difference_as_percent_of_the_mean_size": 5.6, "mean_absolute_difference_in_changes_between_members_as_percent_of_their_mean_size": 6.5}, "r²SCAN-D4 against ωB97M-V": {"on_each_member's_sign": {"agree": 2, "disagree": 0}, "on_each_pair's_order": {"agree": 1, "disagree": 0}, "mean_difference": -6.55, "mean_absolute_difference_as_percent_of_the_mean_size": 12.3, "mean_absolute_difference_in_changes_between_members_as_percent_of_their_mean_size": 27.3}, "LC-ωPBE-D3(BJ) against ωB97M-V": {"on_each_member's_sign": {"agree": 2, "disagree": 0}, "on_each_pair's_order": {"agree": 1, "disagree": 0}, "mean_difference": 2.85, "mean_absolute_difference_as_percent_of_the_mean_size": 5.4, "mean_absolute_difference_in_changes_between_members_as_percent_of_their_mean_size": 11.7}, "ωB97M-V in C-PCM against ωB97M-V": {"on_each_member's_sign": {"agree": 2, "disagree": 0}, "on_each_pair's_order": {"agree": 1, "disagree": 0}, "mean_difference": -0.95, "mean_absolute_difference_as_percent_of_the_mean_size": 8.2, "mean_absolute_difference_in_changes_between_members_as_percent_of_their_mean_size": 113.0}}}]}